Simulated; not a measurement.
{"property": "local vibrational modes of a defect", "host": "zinc-blende ZnSe", "formula": "ZnSe", "defect": "P on a site of Se", "symbol": "P_Se", "charge": "-1", "space_group_of_the_host": "F-43m", "series": ["Local modes of an atom on a site of Se in zinc-blende ZnSe", "Local modes of P_Se in zinc-blende ZnSe, by charge", "Local modes of P_Se(-1) across hosts"], "method": "Every value is calculated by DFT, and not measured, in the plane-wave PAW program VASP 6.6.1, and is in the meta-GGA r²SCAN unless it's under another method's name. The cell has 64 sites, on the lattice of r²SCAN in our DFT code, with a shifted 2×2×2 k-mesh, a cutoff of 500 eV and the PAW files P_GW, Se_GW and Zn_GW. Its charge has a uniform background, and its forces no correction for that. Each run began with a rough one in PBEsol, from neutral atoms, whose mismatch in charge can set off a BRMIX warning there. The form and spin that it starts from were the lowest at this charge in HSE06, in a search of many sites, shapes and spins in our DFT code, in which this charge is stable for some Fermi levels. That leaves out states whose carrier spreads into the host's bands. Such a search misses a lower form in about 4% of cases. r²SCAN relaxed that start, and moved the light atom (P#1) by ±0.02 Å along three axes. The other force constants began as the perfect supercell's in r²SCAN, with guessed springs for new bonds. Those that a local mode needs were then calculated, by further moves along it, until at least 95% of it lay along calculated moves. That analysis is by our own code. To compare methods, r²SCAN, the screened hybrid HSE06 and the GGAs PBEsol and RPBE were each set to relax the defect in a cell of 64 sites with one k-point, and to move it there along the highest of those modes, up to three (only the highest of a degenerate set), allowing for a small change in their shape. All keep that one lattice. Each method's own would change its values. There is no dispersion term, spin–orbit coupling, temperature or zero-point expansion of the lattice.", "lab_check": "For modes of heavier atoms, r²SCAN passed a check against 45 measured lines in semiconductors, with none in an oxide. It found no mode for one. Its harmonic values of the rest were 2.0% off on average and 9% at worst, and its changes between defects in one host were 8% off, with the right sign in 269 of the 270 that were over 3%. HSE06 was about 2% off, and PBEsol and RPBE 3 to 4% too low. Over both H and heavier atoms, 45 isotope shifts were 4.6% off. Most of the measured lines were read in abstracts, reviews and tables, and no mode in a gap of the host's bands was among them.", "known_error": "No larger cell was tried in this host. In silicon, a cell of this size with this k-mesh mostly gave wavenumbers up to 3% lower than one of 216 sites, and another structure for H beside Pt or Ag. Harder PAW files at 950 eV changed 115 defects' modes by 0.5% on average and 7% at most. Moving every atom changed three defects' by at most 0.2%. A mode near a band's edge can count as local in one cell and not in another, and one can be missed if it's weakly localised, above all in a gap, or if it lies mostly on a displaced neighbour. Under 1,000 cm⁻¹ HSE06's values, which come from its forces, are now and then rough. ", "definitions": "A local mode here lies outside the perfect crystal's phonon bands (over 1% above their top, or in a gap and 2.5% clear of them), and has at least 30% of its kinetic energy on the light atoms and their neighbours. The defect's other atoms may have modes of their own, which are given apart, and only where they were calculated and lie over 2% above the bands. The point group is that of the atoms within about 3 Å of the defect, to 0.05 Å. Modes that it makes degenerate are given as one, at their mean, since the cell's shape and its k-points can split them, and can lower the point group too. Wavenumbers are harmonic unless they're called anharmonic, and are for each element's commonest isotope. Whether a mode shows in infrared absorption or Raman scattering isn't calculated. A light atom's force constants and own wavenumbers are with every other atom held, along its three principal axes, and aren't lines of a spectrum. Its quartiles are those of the wavenumbers among which its kinetic energy along that axis is shared once all atoms move. Inside the host's bands these are rough, since they rest mostly on the perfect crystal's force constants, and are no sharp lines. A small v is a vacancy.", "structure_in_r²SCAN": {"shape": "One P lies on a 4-fold site of Se, with 4 Zn at 2.29 Å.", "point_group": "Td", "atoms_Å": {"P#1": "0.000 0.000 0.000", "Zn#2": "1.319 -1.320 1.319", "Zn#3": "-1.320 1.319 1.320", "Zn#4": "1.320 1.320 -1.319", "Zn#5": "-1.320 -1.320 -1.319"}, "largest_force_left_eV/Å": 0.01}, "electrons_in_r²SCAN": {"net_spin_μB": 0, "least_gap_within_one_spin_at_the_k_point_eV": 2.79, "energies_of_other_net_spins_above_it_unrelaxed_with_64_sites_and_one_k_point_eV": {"2 μB": 2.73}}, "top_of_the_host's_phonon_bands_in_r²SCAN": "248 cm⁻¹, from the force constants of a perfect cell of 216 sites. Those lack the long-range field of the longest longitudinal optical waves, which may lie higher, or in a gap. Without that field a gap among the optical bands can also close, and a mode in it then isn't listed.", "local_modes": [{"r²SCAN_wavenumber_cm⁻¹": 372, "degeneracy": 3, "split_in_this_cell_into_cm⁻¹": [373, 372, 372], "lies": "50% above the host's phonon bands", "shares_of_its_kinetic_energy": {"P#1": 0.79, "Zn#5": 0.05, "Zn#2": 0.05, "Zn#3": 0.05, "Zn#4": 0.05}, "by_method_with_64_sites_and_one_k_point_cm⁻¹": {"r²SCAN": 377, "HSE06": 374, "PBEsol": 362, "RPBE": 374}, "methods'_range_as_%_of_their_mean": 4.2}], "light_atoms_in_r²SCAN": [{"atom": "P#1", "neighbours_Å": {"Zn#2": 2.285, "Zn#3": 2.286, "Zn#5": 2.286, "Zn#4": 2.286}, "principal_axes": [{"axis": "-0.28 0.70 -0.65", "force_constant_eV/Å²": 12.8, "own_wavenumber_cm⁻¹": 335, "quartiles_cm⁻¹": [370, 370, 370]}, {"axis": "-0.03 -0.69 -0.73", "force_constant_eV/Å²": 12.8, "own_wavenumber_cm⁻¹": 335, "quartiles_cm⁻¹": [370, 370, 370]}, {"axis": "0.96 0.19 -0.21", "force_constant_eV/Å²": 12.8, "own_wavenumber_cm⁻¹": 335, "quartiles_cm⁻¹": [370, 370, 370]}]}], "bonds_by_method_with_64_sites_and_one_k_point_Å": {"mean from P#1 to Zn#2, Zn#3, Zn#5 and Zn#4": {"r²SCAN": 2.286, "HSE06": 2.292, "PBEsol": 2.288, "RPBE": 2.286}}, "host_crystal": {"primitive_cell_Å": ["2.8333 -2.8333 0.0000", "-2.8333 0.0000 -2.8333", "2.8333 2.8333 0.0000"], "supercell_matrices": {"64 sites": [[-2, 0, 2], [-2, 0, -2], [-2, -4, -2]]}}, "run_times": ["r²SCAN relaxation, force constants and local modes, in VASP, in the small cell, on a 2×2×2 k-mesh (64 atoms): 2,752 s on 32 vCPUs (AMD EPYC).", "r²SCAN relaxation and displacements, in VASP, in the small cell (64 atoms): 840 s on 16 vCPUs (AMD EPYC).", "HSE06 relaxation and displacements, in VASP, in the small cell (64 atoms): 1,118 s on 32 vCPUs (Intel Xeon).", "PBEsol relaxation and displacements, in VASP, in the small cell (64 atoms): 253 s on 16 vCPUs (AMD EPYC).", "RPBE relaxation and displacements, in VASP, in the small cell (64 atoms): 296 s on 16 vCPUs (AMD EPYC).", "r²SCAN single point at another spin, in VASP, in the small cell (64 atoms): 173 s on 32 vCPUs (Intel Xeon)."]}